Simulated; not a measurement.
{"formula": "La6ZnGe2S14", "space_group": "P3", "property": "surface energy and band edges", "of": {"face": "(1 0 -1 1)", "terminations": ["LaS, with LaS at 0.56 Å and S at 1.41 Å beneath it as cut", "La, with 2 S at 0.10 Å beneath it as cut"]}, "method": {"name": "r²SCAN on a slab", "program": "dft"}, "notes": ["The cut breaks 15.3 La–S (2.93 to 3.26 Å) bonds per nm², for the two new faces together.", "The slab's two sides differ, so its energy and stress are their means, and any pair of numbers is in the order of the terminations.", "The slab is bare and stoichiometric. A learned potential (PET-OMat) chose its cut.", "The remaining notes are on the crystal's structure and ground state.", "The gap in r²SCAN is typically 20 to 30% too narrow, by our tests."], "caution": "Some of these results are doubtful; see the notes after them.", "structure": {"cell": {"a": 10.365, "c": 5.853}, "sites": [["La", "3d", 0.125, 0.3547, 0], ["La", "3d", 0.357, 0.2301, 0.4952], ["Zn", "1a", 0, 0, 0.7433], ["Ge", "1b", "1/3", "2/3", 0.4188], ["Ge", "1c", "2/3", "1/3", 0.91], ["S", "1b", "1/3", "2/3", 0.7905], ["S", "1c", "2/3", "1/3", 0.2827], ["S", "3d", 0.0868, 0.2418, 0.5277], ["S", "3d", 0.1082, 0.5868, 0.2696], ["S", "3d", 0.2442, 0.159, 1.0015], ["S", "3d", 0.522, 0.1077, 0.7632]], "relaxed_in": "r²SCAN", "starting_structure": "a guess, made by putting other elements into another crystal's structure, and relaxing or resizing it with learned potentials", "slab": {"atoms": 115, "thickness_A": 24.5, "surface_cell": {"a": 10.36, "b": 11.9, "gamma": 115.8}}}, "values": {"mean_surface_energy_J_per_m2": null, "ionisation_energy_eV": null, "electron_affinity_eV": null}, "ground_state": {"method": "r²SCAN", "program": "dft", "energy_above_hull_meV_per_atom": 0, "magnetic_order": "none"}, "notes_on_the_results": {"notes": ["As cut, the slab has an electric field inside, from a polar cut or from charge that passes between its sides, and it wasn't relaxed. Another termination of this face needn't have one. Such a field tilts a slab's levels, and makes its energy depend on its thickness. So its figures are unreliable, and none is given as a value."], "on_the_method": {"known_error": "None applies, since it gives no value."}}, "run_times": {"this_property": ["The learned potential PET-OMat, first guess at the structure, which DFT may not use (23 atoms): 17 s on 4 vCPUs (AMD EPYC).", "The learned potential PET-OMat, screening and relaxations of candidate slabs, 5 runs (at most 128 atoms): from 62 s (1 face) to 5.7 min (13 faces) on 16 vCPUs, summing to 14 min.", "r²SCAN single point, 28 runs: from 14 s (46 atoms, 8 k-points, cell with vacuum) to 10 min (115 atoms, 30 k-points, cell with vacuum) on 16 vCPUs, summing to 75 min.", "r²SCAN single point, 5 runs (23 atoms): from 20 s (20 k-points) to 53 s (40 k-points) on 4 vCPUs (AMD EPYC), summing to 2.9 min.", "r²SCAN single point (138 atoms, 30 k-points, cell with vacuum): 10 min on 32 vCPUs (AMD EPYC).", "r²SCAN relaxation in a fixed cell, 6 runs (cell with vacuum): from 29 s (46 atoms, 6 k-points, 5 steps) to 4.0 min (138 atoms, 4 k-points, 6 steps) on 16 vCPUs (AMD EPYC), summing to 8.5 min.", "r²SCAN single point with band energies, 3 runs (cell with vacuum): from 89 s (69 atoms, 8 k-points, bands at 22 k-points) to 10 min (138 atoms, 4 k-points, bands at 14 k-points) on 16 vCPUs, summing to 14 min.", "r²SCAN single point with band energies, 2 runs (23 atoms, bands at 1 k-point): 20 s (16 k-points) and 23 s (24 k-points) on 4 vCPUs (AMD EPYC).", "HSE06 single point with band energies (23 atoms, 24 k-points, bands at 3 k-points): 87 s on 16 vCPUs (AMD EPYC).", "HSE06 single point, 2 runs (cell with vacuum): 1.7 min (46 atoms, 3 k-points) and 7.6 min (92 atoms, 4 k-points) on 16 vCPUs (AMD EPYC).", "Together these used 39 vCPU-hours.", "These runs were for 8 cuts of its faces together."]}}